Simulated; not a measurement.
{"formula": "V3S", "space_group": "P4_2/nbc", "property": "plasma frequency and Fermi velocity", "method": {"name": "r²SCAN", "program": "The DFT code and BoltzTraP2 26.3.1", "known_error": "In our tests on 28 metals, its plasma frequencies missed the measured ones by 13% in the median and were mostly too high, most of all in the magnets Fe and FeSn, at 1.7 and 2.6 times the measured."}, "notes": ["BoltzTraP2 interpolated the bands from 896 irreducible k-points. The sums over the Fermi surface are at 300 K, without spin–orbit coupling. The plasma frequency is Drude's, unscreened. All electrons are taken to have one mean free path λ, which isn't calculated. Correlations that make electrons heavier are left out."], "values": {"plasma_frequency_eV": 1.87, "rms_fermi_velocity_1e5_m_per_s": 1.66, "resistivity_times_mean_free_path_1e-16_ohm_m2": 25.9, "lowest_plasma_frequency_eV": 1.81, "highest_plasma_frequency_eV": 1.98, "resistivity_times_mean_free_path_along_best_axis_1e-16_ohm_m2": 25.1, "resistivity_times_mean_free_path_along_worst_axis_1e-16_ohm_m2": 26.3}, "structure": {"origin_choice": 2, "cell": {"a": 9.274, "c": 4.626}, "sites": [["V", "8h", 0.6027, 0.25, 0], ["V", "8j", 0.047, 0.047, 0.25], ["V", "8j", 0.6603, 0.6603, 0.25], ["S", "8i", 0.5409, 0.25, 0.5]], "relaxed_in": "r²SCAN", "starting_structure": "a guess, made by putting other elements into another crystal's structure, and relaxing or resizing it with learned potentials"}, "ground_state": {"method": "r²SCAN", "program": "dft", "energy_above_hull_meV_per_atom": 32, "magnetic_order": "none"}, "notes_on_the_results": {"notes": ["The plasma frequency is 1.81 eV in the ab plane and 1.98 along c, with a root mean square of 1.87. On their own k-mesh, these sums have 0.60 states per eV and atom at the Fermi level.", "The resistivity times λ is 26.3 × 10⁻¹⁶ Ω m² in the ab plane and 25.1 along c, with a harmonic mean of 25.9.", "The remaining notes are on the crystal's structure and ground state.", "The crystal's relaxation began in space group P4_2/n with 32 atoms in the primitive cell, and ended within 0.03 Å of the higher symmetry of space group P4_2/nbc."]}, "run_times": {"this_property": ["r²SCAN single point with band energies, 10 runs (32 atoms, 108 k-points): from 29 s (bands at 30 k-points) to 3.2 min (bands at 320 k-points) on 16 vCPUs (Intel Xeon), summing to 19 min.", "BoltzTraP2, band interpolation and Boltzmann transport, 5 runs (32 atoms, 14 bands): from 3 s (30 irreducible k-points) to 13 s (896 irreducible k-points) on 4 vCPUs (AMD EPYC), summing to 29 s.", "Together these used 5.2 vCPU-hours."]}}